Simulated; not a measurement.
{"property": "migration barrier, by several methods", "host": "C", "host_structure": "diamond-cubic", "defect": "interstitial Zn", "charge": 2, "unpaired_electrons": 0, "definition": "The highest point of the lowest path that was found on which the guest can travel without end in at least one direction, counted from the defect's lowest form (a form is a relaxed local minimum), at a fixed charge and spin. As for diffusion in equilibrium, the path needn't pass through that form, though a guest that starts there has to get out of it first. The guest may take a host atom's site while that atom stays beside it (within 3.3 Å for the lowest form, unless the path has a lower one, and about 4.7 Å on the way, or 0.3 Å more in the larger cell). It leaves out the energy to form the defect, and any trapping at others. That path is r²SCAN's, for travel in all three dimensions. A rough first look in r²SCAN tried the charges +2 and 0. This one was taken as the lowest of those over part of the gap. It needn't be the stable one at a given Fermi level.", "in_every_method": "The structures are r²SCAN's, in fixed supercells on the host's r²SCAN lattice, and the other methods' values are at those. A method shares the doubts of those that it builds on. There is no zero-point, thermal or spin–orbit term, and the two functionals have no added dispersion term. The values are for supercells with no spin polarisation, and a state with opposite moments on two parts of the defect can be lower. A charged cell has a uniform background, and no correction, which would nearly cancel in a barrier.", "check_against_measurements": "The measured barriers were of guests and vacancies, mostly in silicon, all under 2.1 eV, and none of a halogen. RPA+ and CCSD(T) came no nearer than r²SCAN. The search can miss a lower form or path, which no later method would mend, and a measured barrier can include trapping or be along a harder direction.", "methods": [{"method": "r²SCAN", "program": "dft", "how": "Plane-wave PAW DFT, on the host's r²SCAN lattice, with the supercell fixed and all atoms free. Forms were relaxed from many starts and joined by climbing-image elastic bands, in r²SCAN at 420 eV, in 128 sites with one mean-value k-point. The search then went on from its low forms and hops in 432 sites with the Γ point. In all it took 47 relaxations and 16 bands in r²SCAN. r²SCAN's barrier is from single points on the deciding structures, at 520 eV with one mean-value k-point. Those runs were made earlier, and aren't among the times below.", "known_error": "It missed 20 measured barriers in covalent semiconductors by 0.11 eV on average (at worst 0.75 too low).", "barrier_eV": 0.65}, {"method": "HSE06", "program": "dft", "how": "r²SCAN's value, plus the change from r²SCAN to HSE06 in self-consistent single points, in 128 sites at 520 eV with one mean-value k-point.", "known_error": "It missed 20 measured barriers in covalent semiconductors by 0.14 eV on average (at worst 0.76 too low).", "barrier_eV": 0.86}, {"method": "RPA+ on r²SCAN's orbitals", "program": "dft", "how": "r²SCAN's value, plus the change from r²SCAN to exact exchange with random-phase correlation and a local short-range correction, evaluated once on r²SCAN's orbitals. That is for the whole cell of 128 sites at 500 eV, without the cores' correlation, at the one k-point (½, ½, 0).", "known_error": "It missed 19 measured barriers in covalent semiconductors by 0.11 eV on average (at worst 0.78 too low). Another k-point moved its change by up to 0.24 eV in a test with a small gap, and by 0.03 or less in four others.", "barrier_eV": 0.9, "each_run_with_its_scf": ["20.2 minutes on 32 vCPUs, with 24 GiB", "19.5 minutes on 32 vCPUs, with 24 GiB"]}, {"method": "RPA+ on HSE06's orbitals", "program": "dft", "how": "HSE06's value, plus the change from HSE06 to exact exchange with random-phase correlation and a local short-range correction, evaluated once on HSE06's orbitals. That is for the whole cell of 128 sites at 500 eV, without the cores' correlation, at the one k-point (½, ½, 0).", "known_error": "It missed 20 measured barriers in covalent semiconductors by 0.11 eV on average (at worst 0.77 too low). Other k-points moved its change by up to 0.05 eV in five hops in Si and Ge.", "barrier_eV": 0.92, "each_run_with_its_scf": ["20.0 minutes on 32 vCPUs, with 30 GiB", "21.5 minutes on 32 vCPUs, with 30 GiB"]}, {"method": "CCSD(T) embedded in RPA+", "program": "dft", "how": "The value in RPA+ on HSE06's orbitals, plus the change when coupled cluster with singles, doubles and perturbative triples replaces it for 66 electrons on and around 1 Zn and 10 C, in the same cell and at the same k-point. It keeps about 8 to 11 virtual natural orbitals for each occupied one, with an MP2 correction for more. The rest of the crystal stays in RPA+.", "known_error": "It missed 20 measured barriers in covalent semiconductors by 0.11 eV on average (at worst 0.73 too low). A larger region or more virtual orbitals moved it by up to 0.03 eV in five simple closed-shell hops.", "barrier_eV": 0.91, "each_run_with_its_scf_and_rpa": ["54.6 minutes on 32 vCPUs, with 37 GiB", "55.8 minutes on 32 vCPUs, with 38 GiB"]}], "warnings_in_those_runs": {"correlation_precision": "With these settings, the correlated method runs partly below double precision."}, "structures": {"about": "r²SCAN's places in the smaller cell, in Å, of the atoms near the change, at the minimum and then at the saddle, where like atoms are paired by nearness. The saddle needn't lie beside the minimum, so the arrows needn't show a single hop, and an atom's periodic image may be nearer to the guest than the place that is shown. A star marks CCSD(T)'s region.", "unit_cell_ang": [[3.56, 0.0, 0.0], [0.0, 3.56, 0.0], [0.0, 0.0, 3.56]], "supercell_ang": [[0.0, 7.12, 7.12], [7.12, 0.0, 7.12], [7.12, 7.12, 0.0]], "atoms": ["Zn* 0.00 0.00 0.00 → 0.49 -0.40 0.42", "C* 1.02 1.02 0.97 → 1.10 1.18 0.82", "C* -1.02 -1.02 0.97 → -1.12 -0.92 0.98", "C* 1.93 0.01 -0.03 → 2.07 0.21 0.02", "C* 0.99 -0.99 -1.04 → 0.83 -1.06 -1.17", "C* -1.00 0.99 -1.04 → -0.87 0.87 -0.91", "C* 0.00 0.00 1.91 → -0.17 -0.06 2.00", "C* -0.01 -1.93 -0.03 → -0.03 -2.00 -0.15", "C* 0.01 1.93 -0.02 → 0.04 1.86 -0.04", "C* -1.93 -0.01 -0.03 → -1.84 0.00 0.00", "C* 0.00 0.00 -1.95 → -0.02 -0.03 -1.88", "C 1.78 -1.78 1.75 → 1.76 -1.76 1.74", "C 2.71 -0.90 0.87 → 2.74 -0.85 0.88", "C 0.90 -0.90 2.68 → 0.86 -0.90 2.71", "C 0.90 -2.71 0.87 → 0.89 -2.73 0.84", "C -0.90 0.90 2.68 → -0.94 0.93 2.70", "C 2.71 0.91 -0.93 → 2.75 0.95 -0.98", "C -0.90 2.71 0.87 → -0.88 2.68 0.87", "C 1.84 1.84 1.81 → 1.84 1.86 1.82", "C -2.71 0.90 0.87 → -2.70 0.90 0.87", "C 1.83 -1.83 -1.86 → 1.82 -1.83 -1.87", "C 0.90 2.71 -0.93 → 0.91 2.71 -0.95", "C -0.91 -2.71 -0.93 → -0.95 -2.74 -0.97", "C -2.71 -0.91 -0.93 → -2.69 -0.90 -0.92", "C 0.90 0.90 -2.74 → 0.90 0.89 -2.71", "C -0.90 -0.90 -2.74 → -0.92 -0.90 -2.73", "C -1.78 1.78 1.75 → -1.79 1.79 1.75", "C -1.84 -1.84 1.81 → -1.85 -1.84 1.80", "C 1.78 1.78 -1.81 → 1.79 1.80 -1.83", "C -1.78 -1.78 -1.81 → -1.80 -1.79 -1.83", "C -1.83 1.83 -1.86 → -1.77 1.77 -1.79"]}, "run_times": ["r²SCAN single point, in the DFT code, 2 runs (129 atoms): 10 to 11 s each on 16 vCPUs (AMD EPYC).", "HSE06 single point, in the DFT code, 2 runs (129 atoms): 23 to 28 s each on 16 vCPUs (AMD EPYC).", "RPA+ single point on r²SCAN's orbitals, in the DFT code, 2 runs (129 atoms): 1,174 to 1,213 s each on 32 vCPUs (AMD EPYC).", "RPA+ single point on HSE06's orbitals, in the DFT code, 2 runs (129 atoms): 1,201 to 1,292 s each on 32 vCPUs (AMD EPYC).", "CCSD(T) within RPA+ single point on HSE06's orbitals, in the DFT code, 2 runs (129 atoms): 3,280 to 3,352 s each on 32 vCPUs (AMD EPYC)."]}